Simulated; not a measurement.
{"material": "Pnma SnSe(100) on Fm-3m GeTe(110)", "family": "junctions of semiconductors and insulators", "design": {"substrate": "GeTe Fm-3m", "film": "SnSe", "fit": 1}, "method": "One abrupt interface between two stoichiometric slabs in vacuum, at 0 K, with the film strained to the substrate. Indices are on the axes of each space group's standard setting. Each crystal was relaxed beforehand in r²SCAN+rVV10 in VASP. The learned potential PET-MAD ranked its faces and endings, and with D3 chose the arrangement, and but for magnetic metals and some other magnets set the film's thinning and inner displacements and each slab's far face, which DFT holds as they are. r²SCAN+rVV10 in our DFT code (PAW, 480 eV, dipole correction) relaxed up to 6 Å on each side of the interface, and the same atoms of each slab alone, for up to three pairs of endings. The values are those of the pair with the highest work of separation less the cost of its two cuts, which is the potential's less what the bare slabs gain in DFT. Band edges are those of the unstrained bulk crystals in HSE06, plus any spin–orbit shift from r²SCAN in VASP, lined up by the atoms' potentials in each slab's middle, and followed to the interface along any field there.", "check_against_measurements": {"summary": "The valence offsets were compared with published measurements on 103 pairs, whatever face was measured, and the conduction offsets on 40, many of them derived from measured gaps. They were 0.91 and 0.93 eV off (root mean square). Half of the valence offsets were within 0.38 eV, but 19 missed by over 1 eV, and the worst by 3.9 eV. Sorted afterwards, those with a face that is said to be made neutral by a partly filled plane, or with a warning of a field, did no better than predicting no change, and those with a gap of over 6 eV were about 1.2 eV off. The work and the dipole are unchecked. About a fifth of the library was added after this comparison: most of its magnets, ordered alloys and semimetals, every crystal of over 24 atoms, and those with Pr, Nd or a noble gas.", "properties": {"valence offset": {"bar": "missed, with a mean error in a change of 0.92 eV, against a bar of 0.35 and 1.76 for predicting no change", "least_change_taken_as_resolved": "0.95 eV"}, "conduction offset": {"bar": "missed, with a mean error in a change of 0.70 eV, against a bar of 0.35 and 1.42 for predicting no change", "least_change_taken_as_resolved": "0.95 eV"}}}, "known_limit": "Our DFT code often warns that a k-mesh, which is shifted off Γ, lacks the crystal's symmetry. For 107 bulk crystals with that warning, the HSE06 gaps were within 0.1 eV of VASP's. Its effect on the slabs is untested.", "warnings": ["Spin–orbit coupling may close or invert GeTe's gap, which these edges don't allow for, so they may be out by a few tenths of an eV.", "Nothing tests how far the two crystals would react in time, or whether this interface could be grown. Other faces, endings or oxygen contents can give very different values."], "substrate": {"formula": "GeTe", "space_group": "Fm-3m", "lattice_lengths_A": [5.945, 5.945, 5.945], "face": "(110)", "cells_in_the_ending": 1, "outer_planes_before_relaxing": "GeTe, GeTe at 2.1 Å", "on_the_relaxed_bare_face": "each element's outermost atom lies at a depth of 0.0 Å for Te and 0.3 Å for Ge", "hse06_gap_eV": 0.28, "r2scan_rvv10_gap_without_spin_orbit_coupling_eV": 0.12, "spin_orbit_coupling_included": true, "bare_ionisation_energy_eV": 4.57, "bare_electron_affinity_eV": 4.29}, "film": {"formula": "SnSe", "space_group": "Pnma", "lattice_lengths_A": [11.486, 4.112, 4.608], "face": "(100)", "cells_in_the_ending": 1, "outer_planes_before_relaxing": "Sn, Se at 0.3 Å, Se at 2.7 Å", "on_the_relaxed_bare_face": "each element's outermost atom lies at a depth of 0.0 Å for Sn and 0.3 Å for Se", "note": "The lattice lengths are the unstrained crystal's, and the bare levels the strained film's.", "hse06_gap_eV": 0.98, "r2scan_rvv10_gap_without_spin_orbit_coupling_eV": 0.84, "spin_orbit_coupling_included": true, "bare_ionisation_energy_eV": 4.69, "bare_electron_affinity_eV": 3.71}, "fit": "4 cells of SnSe(100) on 3 of GeTe(110), with [010] along [1-10], in 75.0 Å² and 130 atoms; the film is strained by +2.2% and −3.2% in the plane and +0.6% along its normal", "values": {"valence_offset_eV": -0.25, "conduction_offset_eV": 0.45, "work_of_separation_J_per_m2": 0.38, "shortest_distance_across_A": 3.3, "interface_dipole_eV": -0.12, "alignment": "straddling (type I), with the lower conduction edge in GeTe and the higher valence edge in GeTe"}, "standard_errors": {}, "definitions": {"valence_offset_eV": "The film's valence edge less the substrate's.", "conduction_offset_eV": "The film's conduction edge less the substrate's.", "work_of_separation_J_per_m2": "The energy to part the interface into two relaxed slabs, with the film still strained.", "shortest_distance_across_A": "The shortest distance between an atom of the substrate and one of the film.", "interface_dipole_eV": "How far joining raises the film's levels against the substrate's, from where a common vacuum level puts them."}, "search": ["the learned potential PET-MAD, with D3's dispersion, relaxed 32 placings, and has a work of separation of 0.39 J/m² for this one", "GeTe ends, before relaxing and in one cell of its face, in GeTe, GeTe at 2.1 Å", "SnSe ends, before relaxing and in one cell of its face, in Sn, Se at 0.3 Å, Se at 2.7 Å"], "other_endings": [], "bonding": "shortest distance across 3.30 Å (Sn–Ge, the film's atom first); contacts within 1.17 times their covalent radii and 0.7 Å of both atoms' shortest: none", "structure": {"cell_A": [[4.204, 0.0, 0.0], [0.0, 17.834, 0.0], [0.0, 0.0, 57.6]], "symbols": "Ge Te Ge Te Ge Te Ge Te Ge Te Ge Te Ge Te Ge Te Ge Te Ge Te Ge Te Ge Te Ge Te Ge Te Ge Te Ge Te Ge Te Ge Te Ge Te Ge Te Ge Te Ge Te Ge Te Ge Te Ge Te Ge Te Ge Te Ge Te Ge Te Ge Te Ge Te Ge Te Ge Te Sn Se Se Sn Sn Se Se Sn Sn Se Se Sn Sn Se Se Sn Sn Se Se Sn Sn Se Se Sn Sn Se Se Sn Sn Se Se Sn Sn Se Se Sn Sn Se Se Sn Sn Se Se Sn Sn Se Se Sn Sn Se Se Sn Sn Se Se Sn Sn Se Se Sn Sn Se Se Sn", "substrate_atoms": 66, "positions_from_the_learned_potential_A": [[0.0, 0.17, 6.82], [0.0, 2.89, 6.53], [2.11, 3.04, 8.42], [2.1, 17.77, 8.66], [0.0, 0.19, 10.94], [4.2, 2.92, 10.86], [2.1, 2.97, 12.9], [2.1, 0.0, 12.9], [0.0, 0.0, 15.0], [0.0, 2.97, 15.0], [2.1, 2.97, 17.1], [2.1, 0.0, 17.1], [0.0, 0.0, 19.2], [0.0, 2.97, 19.2], [2.1, 2.97, 21.3], [2.1, 0.0, 21.3], [4.2, 0.18, 23.27], [4.19, 2.91, 23.33], [2.06, 3.05, 25.68], [2.1, 17.77, 25.57], [4.19, 0.17, 27.44], [4.15, 2.89, 27.55], [0.0, 6.12, 6.82], [0.0, 8.83, 6.53], [2.11, 8.98, 8.42], [2.1, 5.88, 8.66], [0.0, 6.14, 10.94], [4.2, 8.86, 10.86], [2.1, 8.92, 12.9], [2.1, 5.94, 12.9], [0.0, 5.94, 15.0], [0.0, 8.92, 15.0], [2.1, 8.92, 17.1], [2.1, 5.94, 17.1], [0.0, 5.94, 19.2], [0.0, 8.92, 19.2], [2.1, 8.92, 21.3], [2.1, 5.94, 21.3], [0.04, 6.12, 23.3], [0.02, 8.85, 23.34], [2.09, 8.99, 25.67], [2.09, 5.88, 25.61], [0.05, 6.16, 27.52], [0.02, 8.85, 27.53], [0.0, 12.06, 6.82], [0.0, 14.77, 6.53], [2.11, 14.93, 8.42], [2.1, 11.82, 8.66], [0.0, 12.08, 10.94], [4.2, 14.81, 10.86], [2.1, 14.86, 12.9], [2.1, 11.89, 12.9], [0.0, 11.89, 15.0], [0.0, 14.86, 15.0], [2.1, 14.86, 17.1], [2.1, 11.89, 17.1], [0.0, 11.89, 19.2], [0.0, 14.86, 19.2], [2.1, 14.86, 21.3], [2.1, 11.89, 21.3], [0.01, 12.06, 23.28], [4.2, 14.79, 23.34], [2.06, 14.94, 25.64], [2.09, 11.82, 25.61], [4.2, 12.1, 27.49], [4.17, 14.81, 27.52], [3.09, 11.64, 51.07], [0.99, 13.49, 50.79], [3.09, 11.26, 48.36], [0.98, 13.89, 48.09], [3.09, 12.91, 45.3], [0.99, 15.58, 44.96], [3.09, 13.35, 42.57], [0.98, 15.14, 42.23], [3.09, 11.72, 39.52], [0.99, 13.51, 39.19], [3.09, 11.28, 36.79], [0.99, 13.95, 36.45], [3.06, 12.95, 33.63], [0.99, 15.58, 33.46], [3.1, 13.35, 30.92], [0.99, 15.23, 30.71], [3.09, 7.18, 51.07], [0.99, 9.03, 50.79], [3.09, 6.8, 48.36], [0.98, 9.44, 48.09], [3.09, 8.46, 45.3], [0.99, 11.13, 44.96], [3.09, 8.9, 42.57], [0.98, 10.68, 42.23], [3.09, 7.26, 39.52], [0.99, 9.05, 39.19], [3.09, 6.82, 36.79], [0.99, 9.49, 36.45], [3.03, 8.51, 33.68], [0.96, 11.12, 33.36], [3.05, 8.85, 30.97], [0.95, 10.7, 30.64], [3.09, 2.72, 51.07], [0.99, 4.57, 50.79], [3.09, 2.34, 48.36], [0.98, 4.98, 48.09], [3.09, 4.0, 45.3], [0.99, 6.67, 44.96], [3.09, 4.44, 42.57], [0.98, 6.22, 42.23], [3.09, 2.8, 39.52], [0.99, 4.59, 39.19], [3.09, 2.36, 36.79], [0.99, 5.04, 36.45], [3.06, 4.06, 33.69], [0.95, 6.68, 33.39], [3.07, 4.42, 30.96], [0.97, 6.25, 30.67], [3.09, 16.09, 51.07], [0.99, 0.11, 50.79], [3.09, 15.72, 48.36], [0.98, 0.52, 48.09], [3.09, 17.37, 45.3], [0.99, 2.21, 44.96], [3.09, 17.81, 42.57], [0.98, 1.77, 42.23], [3.09, 16.18, 39.52], [0.99, 0.13, 39.19], [3.09, 15.74, 36.79], [0.99, 0.58, 36.45], [3.09, 17.4, 33.64], [0.98, 2.22, 33.45], [3.13, 17.78, 30.89], [1.04, 1.83, 30.72]], "relaxed_positions_A": [[0.0, 0.17, 6.82], [0.0, 2.89, 6.53], [2.11, 3.04, 8.42], [2.1, 17.77, 8.66], [0.0, 0.19, 10.94], [4.2, 2.92, 10.86], [2.1, 2.97, 12.9], [2.1, 0.0, 12.9], [0.0, 0.0, 15.0], [0.0, 2.97, 15.0], [2.1, 2.97, 17.1], [2.1, 0.0, 17.1], [0.0, 0.0, 19.2], [0.0, 2.97, 19.2], [2.1, 2.97, 21.3], [2.1, 0.0, 21.3], [4.19, 0.21, 23.27], [4.18, 2.93, 23.36], [2.05, 3.06, 25.69], [2.1, 17.79, 25.57], [4.19, 0.2, 27.43], [4.14, 2.91, 27.57], [0.0, 6.12, 6.82], [0.0, 8.83, 6.53], [2.11, 8.98, 8.42], [2.1, 5.88, 8.66], [0.0, 6.14, 10.94], [4.2, 8.86, 10.86], [2.1, 8.92, 12.9], [2.1, 5.94, 12.9], [0.0, 5.94, 15.0], [0.0, 8.92, 15.0], [2.1, 8.92, 17.1], [2.1, 5.94, 17.1], [0.0, 5.94, 19.2], [0.0, 8.92, 19.2], [2.1, 8.92, 21.3], [2.1, 5.94, 21.3], [0.04, 6.15, 23.3], [0.01, 8.87, 23.36], [2.09, 9.0, 25.68], [2.08, 5.9, 25.6], [0.04, 6.18, 27.49], [0.03, 8.87, 27.56], [0.0, 12.06, 6.82], [0.0, 14.77, 6.53], [2.11, 14.93, 8.42], [2.1, 11.82, 8.66], [0.0, 12.08, 10.94], [4.2, 14.81, 10.86], [2.1, 14.86, 12.9], [2.1, 11.89, 12.9], [0.0, 11.89, 15.0], [0.0, 14.86, 15.0], [2.1, 14.86, 17.1], [2.1, 11.89, 17.1], [0.0, 11.89, 19.2], [0.0, 14.86, 19.2], [2.1, 14.86, 21.3], [2.1, 11.89, 21.3], [0.02, 12.09, 23.29], [4.2, 14.81, 23.36], [2.05, 14.95, 25.65], [2.07, 11.84, 25.6], [4.18, 12.11, 27.48], [4.17, 14.82, 27.54], [3.07, 11.6, 51.04], [0.97, 13.45, 50.76], [3.07, 11.22, 48.34], [0.97, 13.85, 48.06], [3.08, 12.88, 45.27], [0.98, 15.54, 44.93], [3.08, 13.32, 42.54], [0.97, 15.1, 42.2], [3.08, 11.68, 39.49], [0.98, 13.47, 39.16], [3.08, 11.24, 36.76], [0.98, 13.91, 36.43], [3.08, 12.96, 33.63], [1.0, 15.57, 33.46], [3.11, 13.34, 30.92], [1.02, 15.23, 30.72], [3.07, 7.14, 51.04], [0.97, 8.99, 50.76], [3.07, 6.76, 48.34], [0.97, 9.4, 48.06], [3.08, 8.42, 45.27], [0.98, 11.09, 44.93], [3.08, 8.86, 42.54], [0.97, 10.64, 42.2], [3.08, 7.22, 39.49], [0.98, 9.01, 39.16], [3.08, 6.78, 36.76], [0.98, 9.45, 36.43], [3.06, 8.53, 33.68], [0.98, 11.12, 33.33], [3.07, 8.87, 30.98], [0.96, 10.72, 30.63], [3.07, 2.68, 51.04], [0.97, 4.53, 50.76], [3.07, 2.31, 48.34], [0.97, 4.94, 48.06], [3.08, 3.96, 45.27], [0.98, 6.63, 44.93], [3.08, 4.4, 42.54], [0.97, 6.18, 42.2], [3.08, 2.76, 39.49], [0.98, 4.55, 39.16], [3.08, 2.33, 36.76], [0.98, 5.0, 36.43], [3.09, 4.07, 33.69], [0.96, 6.69, 33.34], [3.08, 4.43, 30.95], [0.98, 6.26, 30.65], [3.07, 16.05, 51.04], [0.97, 0.07, 50.76], [3.07, 15.68, 48.34], [0.97, 0.48, 48.06], [3.08, 17.33, 45.27], [0.98, 2.17, 44.93], [3.08, 17.77, 42.54], [0.97, 1.73, 42.2], [3.08, 16.14, 39.49], [0.98, 0.1, 39.16], [3.08, 15.7, 36.76], [0.98, 0.54, 36.43], [3.11, 17.41, 33.65], [0.99, 2.22, 33.44], [3.14, 17.79, 30.9], [1.05, 1.84, 30.75]], "largest_force_eV_per_A": 0.023}, "run_times": ["structure search with the learned potential PET-MAD and D3 (130 atoms): 200 s on 16 vCPUs (AMD EPYC).", "r²SCAN+rVV10 potentials and edges of a bulk crystal in our DFT code, 2 runs (2 to 8 atoms): 3 to 18 s each on 16 vCPUs (AMD EPYC).", "HSE06 band edges of a bulk crystal in our DFT code, 2 runs (2 to 8 atoms): 5 to 15 s each on 16 vCPUs (AMD EPYC).", "r²SCAN+rVV10 relaxation of a slab in our DFT code, 3 runs (64 to 130 atoms): 70 to 307 s each on 16 vCPUs (AMD EPYC).", "r²SCAN+rVV10 single point of a slab in our DFT code, 3 runs (64 to 130 atoms): 52 to 220 s each on 16 vCPUs (AMD EPYC)."]}